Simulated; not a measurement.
{"formula": "Ce2AgS4", "space_group": "Fdd2", "property": "magnetic ground state among collinear orders", "method": {"name": "r²SCAN", "program": "dft", "known_error": "On compounds of Ce, Yb and the actinides in our tests, it told rightly whether a magnet has a net moment or is an antiferromagnet in 29 of 41, and gave moments to 30 of 43 that have no magnetic order. Its competing phases and elements may have used any of our builds. Put on one zero, their energies agreed within 0.13 meV per atom in nine of ten, but about one magnetic run in fifty ended in another state."}, "notes": ["The moments are spins alone, and a site's is that within a sphere whose radius is about 0.4 of its atom's shortest bond.", "A label such as S1 counts that element's sites, in the structure's order.", "The polarisation is averaged over about 0.1 eV.", "r²SCAN leaves the 4f electron of trivalent Ce at the Fermi level, which can make an insulator a metal. A partly filled 4f shell has several states in r²SCAN, and a calculation can end in one that is up to 0.1 eV per atom above the lowest.", "r²SCAN can give a metal moments that are too large, or that the real one lacks, and can choose the wrong order.", "The moment on Ce is the spin alone, without the orbital moment, which opposes the spin and is usually larger."], "caution": "Some of these results are doubtful; see the notes after them.", "structure": {"cell": {"a": 11.232, "b": 13.648, "c": 8.553}, "sites": [["Ag", "8a", 0, 0, 0], ["Ce", "16b", 0.0517, 0.2301, 0.8645], ["S", "16b", 0.0228, 0.1256, 0.5829], ["S", "16b", 0.0886, 0.1413, 0.1637]], "relaxed_in": "r²SCAN", "starting_structure": "a guess, made by putting other elements into another crystal's structure, and relaxing or resizing it with learned potentials"}, "values": {"magnetic_order": "ferromagnetic", "kind_of_order_is_decided_in_this_method": false, "net_moment_μB_per_formula_unit": 1.0, "magnetisation_T": 0.071, "site_moments_μB": {"Ce": 0.59, "S1": -0.05, "S2": -0.04}, "spin_polarisation_at_fermi_level_percent": 99, "list_of_orders": [{"order": "parallel spins", "energy_meV_per_magnetic_atom": 0}, {"order": "spins opposed in half of the Ce–Ce pairs at 4.35 Å, all at 4.46 Å, half at 5.30 Å and half at 5.65 Å", "energy_meV_per_magnetic_atom": 2.7}, {"order": "spins opposed in all of the Ce–Ce pairs at 4.35 Å, all at 4.46 Å, none at 5.30 Å and all at 5.65 Å", "energy_meV_per_magnetic_atom": 6.2}, {"order": "spins opposed in 1/4 of the Ce–Ce pairs at 4.35 Å, half at 4.46 Å, 3/4 at 5.30 Å and 1/4 at 5.65 Å", "energy_meV_per_magnetic_atom": 6.7}]}, "ground_state": {"method": "r²SCAN", "program": "dft", "energy_above_hull_meV_per_atom": 1}, "notes_on_the_results": {"notes": ["By their coarse meshes of k-points, the list's energies can be several meV off.", "The magnetic order is undecided, since the lowest states are too close to rank with confidence. One of them has opposed spins and no net moment, and the values are for another. The pairs that S bridges at over 140° are Ce–S–Ce at 5.65 Å (150°).", "This is the lowest state found from 12 collinear starts. The list's distances and energies, per Ce, are from rougher runs with fewer k-points, on the structure relaxed from parallel spins. With the full k-points, and relaxed only where that promised a gain, the best other state lies 2.6 meV per Ce higher. The list leaves out further states, from +7.3 up.", "The minority spin has a gap of 0.98 eV, with the Fermi level within 0.05 eV of its lower edge."]}}